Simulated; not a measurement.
{"series": "Selective deposition: Ru(EtCp)₂ [bis(ethylcyclopentadienyl)ruthenium] on a layer of each inhibitor on bare Ru(10-10)", "what_changes": "the inhibitor", "about": "These values are gathered from the members' own records, and the series may have further members that aren't given here. A pair of members is compared in the methods that have both. The methods disagree on it if two put it in opposite orders, each by more than any stated margin, and it's otherwise too close to tell if one is within that margin. Signs are counted likewise. A percentage is null where the mean size is within the margin. Agreement between methods doesn't show that they're right.", "quantities": [{"quantity": "the whole precursor's adsorption energy on the full layer, in eV", "methods_and_checks": ["Plane-wave PAW DFT on slabs in the DFT code. Learned potentials proposed the structures, r²SCAN+rVV10 converged them, and any other method is a single point on those. Energies have no zero-point terms. Each member has the fastest of its searched reactions, by transition-state theory at 250 °C and 10 Pa, so the sort can change along the series. A product can fall back until its by-product leaves, or until a further step uses it up, which is assumed to take a second. An H atom that splits off an arriving molecule on a metal is assumed not to return. The layer is one packing in a small periodic cell, on an ideal slab, and a missing molecule repeats in every cell. A real layer has a range of gaps, and boundaries and dirt, and can spread aside to make room. A co-reactant can also change it, as by hydrolysing a silane's remaining ligands. So these numbers don't say whether a real film grows. No barrier in a layer has been checked against a measurement. Forty cases on layers were searched again, from another seed and with twice the effort. In r²SCAN+rVV10, 76 bound states moved by 0.06 eV on average (5% of the binding), and three were lower by 0.2 to 0.9 eV. 126 reactions' tops moved by 0.15 eV (13% of their mean distance from the gas's level): 12 were lower by 0.2 to 1.3 eV, and 14 higher by 0.2 to 1.0. So the fastest rate at 250 °C moved over a hundredfold on 17 of 75 faces. Both searches share their potentials and their rules for sites, and can miss the same path. These are calculated steps on ideal slabs, and no forecast of whether or where a film grows, even where the methods agree. A rule that we built on such steps called 22 of 50 published cases of selective deposition rightly (44%), where always saying “no selectivity” gets 25."], "members": [{"member": "SiMe₃(NMe₂) [(dimethylamino)trimethylsilane]", "r²SCAN+rVV10": -1.1, "rev-vdW-DF2": -0.97, "optB88-vdW": -1.34}, {"member": "aniline", "r²SCAN+rVV10": -1.04, "rev-vdW-DF2": -0.91, "optB88-vdW": -1.27}]}, {"quantity": "the energy of the fastest reaction's top on the full layer, from the reactants, in eV", "methods_and_checks": ["Plane-wave PAW DFT on slabs in the DFT code. Learned potentials proposed the structures, r²SCAN+rVV10 converged them, and any other method is a single point on those. Energies have no zero-point terms. Each member has the fastest of its searched reactions, by transition-state theory at 250 °C and 10 Pa, so the sort can change along the series. A product can fall back until its by-product leaves, or until a further step uses it up, which is assumed to take a second. An H atom that splits off an arriving molecule on a metal is assumed not to return. The layer is one packing in a small periodic cell, on an ideal slab, and a missing molecule repeats in every cell. A real layer has a range of gaps, and boundaries and dirt, and can spread aside to make room. A co-reactant can also change it, as by hydrolysing a silane's remaining ligands. So these numbers don't say whether a real film grows. No barrier in a layer has been checked against a measurement. Forty cases on layers were searched again, from another seed and with twice the effort. In r²SCAN+rVV10, 76 bound states moved by 0.06 eV on average (5% of the binding), and three were lower by 0.2 to 0.9 eV. 126 reactions' tops moved by 0.15 eV (13% of their mean distance from the gas's level): 12 were lower by 0.2 to 1.3 eV, and 14 higher by 0.2 to 1.0. So the fastest rate at 250 °C moved over a hundredfold on 17 of 75 faces. Both searches share their potentials and their rules for sites, and can miss the same path. These are calculated steps on ideal slabs, and no forecast of whether or where a film grows, even where the methods agree. A rule that we built on such steps called 22 of 50 published cases of selective deposition rightly (44%), where always saying “no selectivity” gets 25."], "members": [{"member": "SiMe₃(NMe₂) [(dimethylamino)trimethylsilane]", "note": "Ru(EtCp)₂ → C₁₄H₁₇Ru* + H*, by C–H scission.", "r²SCAN+rVV10": -0.28, "rev-vdW-DF2": -0.1, "optB88-vdW": -0.38}, {"member": "aniline", "note": "Ru(EtCp)₂ → C₁₄H₁₇Ru* + H*, by C–H scission. Somewhere on its path inhibitors have moved across the face, with no barrier calculated for that.", "r²SCAN+rVV10": 1.32, "rev-vdW-DF2": 1.34, "optB88-vdW": 0.9}]}, {"quantity": "the whole precursor's adsorption energy on the layer with one molecule missing, in eV", "methods_and_checks": ["Plane-wave PAW DFT on slabs in the DFT code. Learned potentials proposed the structures, r²SCAN+rVV10 converged them, and any other method is a single point on those. Energies have no zero-point terms. Each member has the fastest of its searched reactions, by transition-state theory at 250 °C and 10 Pa, so the sort can change along the series. A product can fall back until its by-product leaves, or until a further step uses it up, which is assumed to take a second. An H atom that splits off an arriving molecule on a metal is assumed not to return. The layer is one packing in a small periodic cell, on an ideal slab, and a missing molecule repeats in every cell. A real layer has a range of gaps, and boundaries and dirt, and can spread aside to make room. A co-reactant can also change it, as by hydrolysing a silane's remaining ligands. So these numbers don't say whether a real film grows. No barrier in a layer has been checked against a measurement. Forty cases on layers were searched again, from another seed and with twice the effort. In r²SCAN+rVV10, 76 bound states moved by 0.06 eV on average (5% of the binding), and three were lower by 0.2 to 0.9 eV. 126 reactions' tops moved by 0.15 eV (13% of their mean distance from the gas's level): 12 were lower by 0.2 to 1.3 eV, and 14 higher by 0.2 to 1.0. So the fastest rate at 250 °C moved over a hundredfold on 17 of 75 faces. Both searches share their potentials and their rules for sites, and can miss the same path. These are calculated steps on ideal slabs, and no forecast of whether or where a film grows, even where the methods agree. A rule that we built on such steps called 22 of 50 published cases of selective deposition rightly (44%), where always saying “no selectivity” gets 25."], "members": [{"member": "SiMe₃(NMe₂) [(dimethylamino)trimethylsilane]", "r²SCAN+rVV10": -1.43, "rev-vdW-DF2": -1.15, "optB88-vdW": -1.46}, {"member": "aniline", "r²SCAN+rVV10": -1.37, "rev-vdW-DF2": -1.11, "optB88-vdW": -1.42}]}, {"quantity": "the energy of the fastest reaction's top on the layer with one molecule missing, from the reactants, in eV", "methods_and_checks": ["Plane-wave PAW DFT on slabs in the DFT code. Learned potentials proposed the structures, r²SCAN+rVV10 converged them, and any other method is a single point on those. Energies have no zero-point terms. Each member has the fastest of its searched reactions, by transition-state theory at 250 °C and 10 Pa, so the sort can change along the series. A product can fall back until its by-product leaves, or until a further step uses it up, which is assumed to take a second. An H atom that splits off an arriving molecule on a metal is assumed not to return. The layer is one packing in a small periodic cell, on an ideal slab, and a missing molecule repeats in every cell. A real layer has a range of gaps, and boundaries and dirt, and can spread aside to make room. A co-reactant can also change it, as by hydrolysing a silane's remaining ligands. So these numbers don't say whether a real film grows. No barrier in a layer has been checked against a measurement. Forty cases on layers were searched again, from another seed and with twice the effort. In r²SCAN+rVV10, 76 bound states moved by 0.06 eV on average (5% of the binding), and three were lower by 0.2 to 0.9 eV. 126 reactions' tops moved by 0.15 eV (13% of their mean distance from the gas's level): 12 were lower by 0.2 to 1.3 eV, and 14 higher by 0.2 to 1.0. So the fastest rate at 250 °C moved over a hundredfold on 17 of 75 faces. Both searches share their potentials and their rules for sites, and can miss the same path. These are calculated steps on ideal slabs, and no forecast of whether or where a film grows, even where the methods agree. A rule that we built on such steps called 22 of 50 published cases of selective deposition rightly (44%), where always saying “no selectivity” gets 25."], "members": [{"member": "SiMe₃(NMe₂) [(dimethylamino)trimethylsilane]", "note": "Ru(EtCp)₂ → C₁₄H₁₇Ru* + H*, by C–H scission.", "r²SCAN+rVV10": -0.66, "rev-vdW-DF2": -0.4, "optB88-vdW": -0.59}, {"member": "aniline", "note": "Ru(EtCp)₂ → C₁₄H₁₇Ru* + H*, by C–H scission.", "r²SCAN+rVV10": -0.95, "rev-vdW-DF2": -0.62, "optB88-vdW": -0.76}]}]}